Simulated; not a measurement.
{"material": "I4/m Nb₅Se₄(110) on R-3m KLaTe₂(10-14)", "family": "metals on semiconductors and insulators", "design": {"substrate": "KLaTe2", "film": "Nb5Se4", "fit": 1}, "method": "One abrupt interface between two stoichiometric slabs in vacuum, at 0 K, with the film strained to the substrate. Indices are on the axes of each space group's standard setting. Each crystal was relaxed beforehand in r²SCAN+rVV10 in VASP. The learned potential PET-MAD ranked its faces and endings, and with D3 chose the arrangement, and but for magnetic metals and some other magnets set the film's thinning and inner displacements and each slab's far face, which DFT holds as they are. r²SCAN+rVV10 in our DFT code (PAW, 480 eV, dipole correction) relaxed up to 6 Å on each side of the interface, and the same atoms of each slab alone, for up to three pairs of endings. The values are those of the pair with the highest work of separation less the cost of its two cuts, which is the potential's less what the bare slabs gain in DFT. Band edges are those of the unstrained bulk crystals in HSE06, plus any spin–orbit shift from r²SCAN in VASP, lined up by the atoms' potentials in each slab's middle, and followed to the interface along any field there.", "check_against_measurements": {"summary": "The barriers were compared with published measurements on 249 pairs, whatever face was measured and with a pair's two barriers related by its measured gap, and were 0.45 eV off for electrons and 0.53 for holes (root mean square), with the largest misses on wide gaps. Their differences between two substrates under one metal beat predicting none, though for electrons only narrowly without the gaps of over 5 eV, but those between two metals on one substrate didn't: they were 0.44 eV off against 0.38, though 70% of those measured at 0.2 eV or more had the right sign. The works were compared with those of 62 pairs, mostly from liquid drops on ceramics or glass and then raised by 28% (the median by which the solid metals' calculated surface energies exceed their liquids' measured surface tensions), and were 0.76 J/m² too high on average, most of all on nitrides, SiC and diamond, and their differences were worse than predicting none (1.04 against 0.54 J/m²). The dipole is unchecked. Where two metals' barriers were calculated to differ by 0.65 eV or more, the measured difference was typically a third of that, so a ranking of metals is the calculation's, and may not hold in real contacts. The 25 electron barriers that were calculated at 0.6 eV or less, with 1.5 eV or more for holes, were 0.5 eV too low on average. About a fifth of the library was added after this comparison: most of its magnets, ordered alloys and semimetals, every crystal of over 24 atoms, and those with Pr, Nd or a noble gas. Eleven electron barriers with those metals, seven of them Cr's, were then 0.77 eV off, or 0.43 without Cr on BN, which was 2.2 eV too low. Three more were stopped unfinished.", "properties": {"electron barrier": {"bar": "missed, with an error in a change of substrate of 0.63 eV, against a bar of 0.40 and 1.31 for predicting no change", "least_change_taken_as_resolved": "0.65 eV"}, "hole barrier": {"bar": "missed, with an error in a change of substrate of 0.80 eV, against a bar of 0.40 and 1.71 for predicting no change", "least_change_taken_as_resolved": "0.8 eV"}}, "failed": {"a barrier's change between two metals on one substrate": "an error of 0.44 eV, against a bar of 0.40 and 0.38 for predicting no change", "work of separation": "an error in a change of 1.04 J/m², against a bar of 0.45 and 0.54 for predicting no change"}}, "known_limit": "Against measurements of liquid metals on crystals with a gap, this method's works of separation did worse than predicting no change. They are those of ideal, clean faces, and can be many times the measured ones, above all on diamond, SiC and nitrides. Our DFT code often warns that a k-mesh, which is shifted off Γ, lacks the crystal's symmetry. For 107 bulk crystals with that warning, the HSE06 gaps were within 0.1 eV of VASP's. Its effect on the slabs is untested.", "warnings": ["Nothing tests how far the two crystals would react in time, or whether this interface could be grown. Other faces, endings or oxygen contents can give very different values."], "substrate": {"formula": "KLaTe2", "space_group": "R-3m", "lattice_lengths_A": [4.692, 4.692, 24.261], "face": "(10-14)", "cells_in_the_ending": 1, "outer_planes_before_relaxing": "KLaTe₂, KLaTe₂ at 3.5 Å", "on_the_relaxed_bare_face": "each element's outermost atom lies at a depth of 0.0 Å for Te, 0.1 Å for K and 0.4 Å for La", "hse06_gap_eV": 1.96, "r2scan_rvv10_gap_without_spin_orbit_coupling_eV": 1.93, "spin_orbit_coupling_included": true, "bare_ionisation_energy_eV": 4.82, "bare_electron_affinity_eV": 2.86}, "film": {"formula": "Nb5Se4", "space_group": "I4/m", "lattice_lengths_A": [9.904, 9.904, 3.444], "face": "(110)", "cells_in_the_ending": 1, "outer_planes_before_relaxing": "NbSe, Se at 0.8 Å, Nb at 1.9 Å, Nb at 2.4 Å", "on_the_relaxed_bare_face": "each element's outermost atom lies at a depth of 0.0 Å for Se and 0.8 Å for Nb", "note": "The lattice lengths are the unstrained crystal's, and the bare levels the strained film's.", "bare_work_function_eV": 3.85}, "fit": "6 cells of Nb₅Se₄(110) on 3 of KLaTe₂(10-14), with [1-15] along [3-2-1-1], in 137.0 Å² and 180 atoms; the film is strained by −2.3% and −3.1% in the plane and +2.2% along its normal", "values": {"electron_barrier_eV": 0.81, "hole_barrier_eV": 1.15, "work_of_separation_J_per_m2": 0.6, "shortest_distance_across_A": 2.96, "interface_dipole_eV": 0.19}, "standard_errors": {}, "definitions": {"electron_barrier_eV": "The substrate's conduction edge less the Fermi level.", "hole_barrier_eV": "The Fermi level less the substrate's valence edge.", "work_of_separation_J_per_m2": "The energy to part the interface into two relaxed slabs, with the film still strained.", "shortest_distance_across_A": "The shortest distance between an atom of the substrate and one of the film.", "interface_dipole_eV": "How far joining raises the film's levels against the substrate's, from where a common vacuum level puts them."}, "search": ["the learned potential PET-MAD, with D3's dispersion, relaxed 32 placings, and has a work of separation of 0.61 J/m² for this one", "KLaTe₂ ends, before relaxing and in one cell of its face, in KLaTe₂, KLaTe₂ at 3.5 Å", "Nb₅Se₄ ends, before relaxing and in one cell of its face, in NbSe, Se at 0.8 Å, Nb at 1.9 Å, Nb at 2.4 Å"], "other_endings": [], "bonding": "shortest distance across 2.96 Å (Se–La, the film's atom first); contacts within 1.17 times their covalent radii and 0.7 Å of both atoms' shortest: Se–La 2.9 per nm² at 2.96–3.50 Å, Nb–Te 2.9 per nm² at 2.99–3.37 Å, Se–K 2.2 per nm² at 3.20–3.46 Å, Nb–K 0.7 per nm² at 3.47 Å, Nb–La 0.7 per nm² at 3.83 Å", "structure": {"cell_A": [[4.692, 9.734, 0.0], [-9.383, 9.734, 0.0], [0.0, 0.0, 46.08]], "symbols": "Te K La Te Te K La Te Te K La Te Te K La Te Te K La Te Te K La Te Te K La Te Te K La Te Te K La Te Te K La Te Te K La Te Te K La Te Te K La Te Te K La Te Te K La Te Te K La Te Te K La Te Te K La Te Se Nb Se Nb Nb Nb Se Nb Se Se Nb Se Nb Nb Nb Se Nb Se Se Nb Se Nb Nb Nb Se Nb Se Se Nb Se Nb Nb Nb Se Nb Se Se Nb Se Nb Nb Nb Se Nb Se Se Nb Se Nb Nb Nb Se Nb Se Se Nb Se Nb Nb Nb Se Nb Se Se Nb Se Nb Nb Nb Se Nb Se Se Nb Se Nb Nb Nb Se Nb Se Se Nb Se Nb Nb Nb Se Nb Se Se Nb Se Nb Nb Nb Se Nb Se Se Nb Se Nb Nb Nb Se Nb Se", "substrate_atoms": 72, "positions_from_the_learned_potential_A": [[-4.69, 10.82, 7.02], [-7.03, 8.15, 7.17], [-2.34, 12.9, 7.4], [-4.69, 5.43, 7.33], [-2.35, 13.05, 10.52], [-0.0, 10.41, 10.54], [-4.69, 5.57, 10.55], [-7.04, 7.78, 10.69], [-4.69, 15.32, 13.8], [-2.35, 12.68, 13.93], [-7.04, 7.82, 13.93], [-0.0, 10.05, 14.07], [-7.04, 7.85, 17.17], [-4.69, 5.21, 17.31], [-0.0, 10.08, 17.31], [-2.35, 12.31, 17.44], [-4.69, 10.12, 20.5], [-7.02, 7.47, 20.54], [-2.34, 12.35, 20.59], [0.02, 14.55, 20.74], [-2.37, 12.42, 23.7], [-4.53, 9.69, 23.81], [-4.57, 14.84, 23.84], [-6.97, 7.28, 23.92], [0.0, 1.09, 7.02], [2.35, 8.15, 7.17], [-7.03, 12.9, 7.4], [-4.69, 15.16, 7.33], [-7.04, 13.05, 10.52], [-4.69, 10.41, 10.54], [-4.69, 15.3, 10.55], [2.34, 7.78, 10.69], [0.0, 5.58, 13.8], [-7.04, 12.68, 13.93], [2.35, 7.82, 13.93], [-4.69, 10.05, 14.07], [2.35, 7.85, 17.17], [-4.69, 14.94, 17.31], [-4.69, 10.08, 17.31], [-7.04, 12.31, 17.44], [0.01, 0.4, 20.56], [2.32, 7.47, 20.71], [-7.0, 12.34, 20.72], [-4.73, 14.6, 20.68], [-6.66, 12.46, 24.23], [-9.26, 9.89, 23.93], [0.02, 4.6, 24.41], [2.31, 7.03, 24.31], [0.0, 10.82, 7.02], [-2.34, 8.15, 7.17], [-2.34, 3.17, 7.4], [-0.0, 5.43, 7.33], [-2.35, 3.32, 10.52], [-0.0, 0.67, 10.54], [0.0, 5.57, 10.55], [-2.35, 7.78, 10.69], [-4.69, 5.58, 13.8], [-2.35, 2.95, 13.93], [-2.35, 7.82, 13.93], [-0.0, 0.32, 14.07], [-2.35, 7.85, 17.17], [-0.0, 5.21, 17.31], [-0.0, 0.34, 17.31], [-2.35, 2.58, 17.44], [-0.0, 10.09, 20.56], [-2.34, 7.42, 20.64], [-2.37, 2.59, 20.72], [0.01, 4.75, 21.13], [2.04, 12.31, 24.09], [-0.17, 9.62, 24.05], [-0.19, 14.66, 23.92], [-2.51, 6.86, 24.04], [-6.63, 12.78, 39.06], [2.71, 11.62, 38.49], [0.32, 0.73, 38.07], [-6.77, 11.03, 37.0], [2.84, 9.94, 36.36], [-0.08, 2.35, 35.95], [-7.21, 12.64, 34.86], [-5.02, 11.46, 34.1], [-0.28, 0.58, 33.98], [-6.13, 11.2, 31.74], [3.3, 10.05, 31.63], [0.05, 2.37, 30.94], [-7.08, 12.67, 29.77], [3.3, 8.33, 29.28], [0.36, 0.82, 28.77], [-6.72, 10.98, 27.67], [-5.43, 13.13, 27.04], [-0.39, 2.25, 26.64], [1.98, 6.29, 39.06], [-2.76, 5.13, 38.49], [-0.47, 3.97, 38.07], [1.83, 4.54, 37.0], [-2.64, 3.45, 36.36], [-0.86, 5.59, 35.95], [1.39, 6.15, 34.86], [-5.8, 14.7, 34.1], [-1.06, 3.83, 33.98], [-6.91, 14.44, 31.74], [-2.17, 3.56, 31.63], [-0.77, 5.63, 30.82], [1.52, 6.21, 29.77], [2.46, 11.57, 29.41], [-0.42, 3.87, 28.78], [1.78, 4.56, 27.7], [-6.14, 16.3, 27.06], [-1.37, 5.48, 26.93], [1.19, 9.53, 39.06], [-3.54, 8.38, 38.49], [-1.25, 7.21, 38.07], [1.05, 7.78, 37.0], [-3.42, 6.69, 36.36], [-1.64, 8.84, 35.95], [0.61, 9.4, 34.86], [2.8, 8.21, 34.1], [-1.84, 7.07, 33.98], [1.69, 7.95, 31.74], [-2.95, 6.81, 31.63], [-1.51, 8.88, 30.95], [0.73, 9.43, 29.8], [-2.97, 5.1, 29.26], [-1.23, 7.37, 28.76], [1.08, 7.88, 27.66], [2.57, 10.05, 27.19], [-2.0, 8.88, 26.66], [0.41, 12.78, 39.06], [-4.32, 11.62, 38.49], [-2.03, 10.46, 38.07], [0.27, 11.03, 37.0], [-4.2, 9.94, 36.36], [-2.43, 12.08, 35.95], [-0.17, 12.64, 34.86], [2.02, 11.46, 34.1], [-2.62, 10.32, 33.98], [0.91, 11.2, 31.74], [-3.74, 10.05, 31.63], [-2.31, 12.13, 30.9], [-0.07, 12.74, 29.74], [-3.78, 8.31, 29.43], [-1.97, 10.43, 28.82], [0.27, 11.06, 27.71], [-2.79, 3.21, 27.07], [-3.08, 11.95, 26.92], [-5.06, 6.29, 39.06], [-5.1, 14.87, 38.49], [-2.81, 13.7, 38.07], [-0.51, 14.27, 37.0], [-4.98, 13.18, 36.36], [-3.21, 15.33, 35.95], [-5.65, 6.15, 34.86], [-3.45, 4.97, 34.1], [-3.4, 13.56, 33.98], [0.12, 14.44, 31.74], [-4.52, 13.3, 31.63], [-3.09, 15.36, 30.91], [-5.53, 6.13, 29.74], [-4.53, 11.62, 29.31], [-2.71, 13.77, 28.8], [-0.39, 14.32, 27.49], [-3.64, 6.86, 27.04], [-3.76, 15.16, 26.78], [-5.84, 9.53, 39.06], [3.5, 8.38, 38.49], [-3.59, 16.95, 38.07], [-5.99, 7.78, 37.0], [-5.76, 16.43, 36.36], [-3.99, 18.57, 35.95], [-6.43, 9.4, 34.86], [-4.23, 8.21, 34.1], [-4.18, 16.81, 33.98], [-5.35, 7.95, 31.74], [-5.3, 16.54, 31.63], [-3.89, 18.6, 30.87], [-6.31, 9.43, 29.8], [-5.31, 14.81, 29.29], [-3.52, 16.92, 28.79], [-5.98, 7.75, 27.67], [-4.41, 9.74, 27.3], [-4.57, 18.41, 26.87]], "relaxed_positions_A": [[-4.69, 10.82, 7.02], [-7.03, 8.15, 7.17], [-2.34, 12.9, 7.4], [-4.69, 5.43, 7.33], [-2.35, 13.05, 10.52], [-0.0, 10.41, 10.54], [-4.69, 5.57, 10.55], [-7.04, 7.78, 10.69], [-4.69, 15.32, 13.8], [-2.35, 12.68, 13.93], [-7.04, 7.82, 13.93], [0.0, 10.05, 14.07], [-7.04, 7.85, 17.17], [-4.69, 5.21, 17.31], [0.0, 10.08, 17.31], [-2.35, 12.31, 17.44], [-4.7, 10.11, 20.49], [-7.02, 7.47, 20.53], [-2.34, 12.35, 20.61], [0.01, 14.55, 20.78], [-2.38, 12.37, 23.73], [-4.56, 9.71, 23.83], [-4.54, 14.83, 23.86], [-6.95, 7.31, 23.86], [0.0, 1.09, 7.02], [2.35, 8.15, 7.17], [-7.03, 12.9, 7.4], [-4.69, 15.16, 7.33], [-7.04, 13.05, 10.52], [-4.69, 10.41, 10.54], [-4.69, 15.3, 10.55], [2.34, 7.78, 10.69], [0.0, 5.58, 13.8], [-7.04, 12.68, 13.93], [2.35, 7.82, 13.93], [-4.69, 10.05, 14.07], [2.35, 7.85, 17.17], [-4.69, 14.94, 17.31], [-4.69, 10.08, 17.31], [-7.04, 12.31, 17.44], [0.0, 0.4, 20.55], [2.32, 7.45, 20.75], [-7.01, 12.36, 20.75], [-4.71, 14.59, 20.67], [-6.71, 12.47, 24.14], [-9.25, 9.82, 23.95], [-0.03, 4.58, 24.41], [2.31, 6.97, 24.35], [0.0, 10.82, 7.02], [-2.34, 8.15, 7.17], [-2.34, 3.17, 7.4], [-0.0, 5.43, 7.33], [-2.35, 3.32, 10.52], [-0.0, 0.67, 10.54], [0.0, 5.57, 10.55], [-2.35, 7.78, 10.69], [-4.69, 5.58, 13.8], [-2.35, 2.95, 13.93], [-2.35, 7.82, 13.93], [0.0, 0.32, 14.07], [-2.35, 7.85, 17.17], [0.0, 5.21, 17.31], [0.0, 0.34, 17.31], [-2.35, 2.58, 17.44], [-0.01, 10.07, 20.54], [-2.36, 7.42, 20.66], [-2.38, 2.59, 20.74], [-0.01, 4.76, 21.12], [2.04, 12.26, 24.08], [-0.17, 9.57, 24.03], [-0.23, 14.63, 24.01], [-2.53, 6.86, 24.08], [-6.61, 12.78, 39.12], [2.73, 11.62, 38.55], [0.33, 0.73, 38.13], [-6.76, 11.03, 37.06], [2.85, 9.94, 36.42], [-0.07, 2.35, 36.01], [-7.2, 12.64, 34.92], [-5.0, 11.46, 34.16], [-0.26, 0.58, 34.03], [-6.12, 11.2, 31.8], [3.32, 10.05, 31.69], [0.07, 2.38, 30.98], [-7.07, 12.66, 29.8], [3.3, 8.33, 29.31], [0.33, 0.87, 28.81], [-6.7, 11.0, 27.67], [-5.41, 13.25, 27.14], [-0.37, 2.24, 26.62], [1.99, 6.29, 39.12], [-2.75, 5.13, 38.55], [-0.45, 3.97, 38.13], [1.85, 4.54, 37.06], [-2.62, 3.45, 36.42], [-0.85, 5.59, 36.01], [1.4, 6.15, 34.92], [-5.78, 14.7, 34.16], [-1.04, 3.83, 34.03], [-6.9, 14.44, 31.8], [-2.16, 3.56, 31.69], [-0.77, 5.63, 30.81], [1.55, 6.22, 29.8], [2.46, 11.56, 29.46], [-0.45, 3.81, 28.81], [1.72, 4.54, 27.71], [-6.08, 16.19, 27.12], [-1.43, 5.47, 26.96], [1.21, 9.53, 39.12], [-3.53, 8.38, 38.55], [-1.24, 7.22, 38.13], [1.06, 7.78, 37.06], [-3.41, 6.69, 36.42], [-1.63, 8.84, 36.01], [0.62, 9.4, 34.92], [2.82, 8.21, 34.16], [-1.83, 7.07, 34.03], [1.7, 7.95, 31.8], [-2.94, 6.81, 31.69], [-1.49, 8.88, 30.99], [0.75, 9.41, 29.82], [-2.97, 5.1, 29.26], [-1.23, 7.41, 28.8], [1.12, 7.87, 27.67], [2.56, 10.1, 27.22], [-1.97, 8.88, 26.68], [0.42, 12.78, 39.12], [-4.31, 11.62, 38.55], [-2.02, 10.46, 38.13], [0.28, 11.03, 37.06], [-4.19, 9.94, 36.42], [-2.41, 12.08, 36.01], [-0.16, 12.64, 34.92], [2.04, 11.46, 34.16], [-2.61, 10.32, 34.03], [0.92, 11.2, 31.8], [-3.72, 10.05, 31.69], [-2.31, 12.13, 30.88], [-0.04, 12.74, 29.78], [-3.77, 8.31, 29.47], [-1.96, 10.36, 28.85], [0.23, 11.06, 27.72], [-2.79, 3.17, 27.09], [-3.15, 11.94, 26.97], [-5.05, 6.29, 39.12], [-5.09, 14.87, 38.55], [-2.8, 13.7, 38.13], [-0.5, 14.27, 37.06], [-4.97, 13.18, 36.42], [-3.2, 15.33, 36.01], [-5.63, 6.15, 34.92], [-3.44, 4.97, 34.16], [-3.39, 13.56, 34.03], [0.14, 14.44, 31.8], [-4.5, 13.3, 31.69], [-3.06, 15.36, 30.96], [-5.5, 6.15, 29.79], [-4.53, 11.58, 29.35], [-2.76, 13.83, 28.81], [-0.37, 14.32, 27.49], [-3.67, 6.88, 27.05], [-3.67, 15.17, 26.67], [-5.83, 9.53, 39.12], [3.51, 8.38, 38.55], [-3.58, 16.95, 38.13], [-5.97, 7.78, 37.06], [-5.75, 16.43, 36.42], [-3.98, 18.57, 36.01], [-6.41, 9.4, 34.92], [-4.22, 8.21, 34.16], [-4.17, 16.81, 34.03], [-5.34, 7.95, 31.8], [-5.29, 16.54, 31.69], [-3.88, 18.59, 30.85], [-6.28, 9.43, 29.81], [-5.32, 14.8, 29.41], [-3.53, 16.83, 28.8], [-6.01, 7.74, 27.69], [-4.39, 9.68, 27.3], [-4.62, 18.4, 26.94]], "largest_force_eV_per_A": 0.056}, "run_times": ["structure search with the learned potential PET-MAD and D3 (180 atoms): 267 s on 16 vCPUs (AMD EPYC).", "r²SCAN+rVV10 potentials and edges of a bulk crystal in our DFT code (4 atoms): 5 s on 16 vCPUs (AMD EPYC).", "HSE06 band edges of a bulk crystal in our DFT code (4 atoms): 9 s on 16 vCPUs (AMD EPYC).", "r²SCAN+rVV10 relaxation of a slab in our DFT code, 3 runs (72 to 180 atoms): 118 to 685 s each on 16 vCPUs (AMD EPYC, Intel Xeon).", "r²SCAN+rVV10 single point of a slab in our DFT code (180 atoms): 488 s on 60 vCPUs (Intel Xeon).", "r²SCAN+rVV10 single point of a slab in our DFT code, 2 runs (72 to 108 atoms): 273 to 284 s each on 16 vCPUs (Intel Xeon)."]}